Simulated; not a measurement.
{"formula": "AgAs3S5", "space_group": "C2/m", "property": "Bader charges", "method": {"name": "r²SCAN, with Bader's analysis of the density", "program": "our DFT code", "known_error": "In our tests on over 100 crystals, our DFT code's and VASP's mean charges of an element differed by 0.01 e in the median, and by about 0.3 e at most, in perchlorates, where our DFT code's match a calculation with all the electrons."}, "notes": ["Sites are numbered by element in the order of the structure's list, and are given only where an element's atoms differ by 0.05 e or more.", "A Bader charge is not an oxidation state: in a salt it's usually smaller, and in an alloy it also counts how the atoms share the space.", "Our own script averages the atoms' charges, and gives any maximum of the density on a bond between two like atoms of a non-metal or metalloid to those atoms.", "The remaining notes are on the crystal's structure and ground state.", "r²SCAN puts Cu's and Ag's filled d levels too high, so such a compound's gap is typically 0.6 to 1.1 eV too narrow, and can close."], "values": {"mean_charges_e": {"Ag": 0.48, "As": 0.9, "S": -0.63}, "charges_of_unlike_sites_e": {"Ag1": 0.52, "Ag2": 0.45, "As1": 0.93, "As2": 0.84, "As3": 0.91}, "mean_basin_volumes_Å3": {"Ag": 19.7, "As": 17.5, "S": 23.7}}, "structure": {"cell": {"a": 13.775, "b": 3.644, "c": 15.37, "beta": 98.11}, "sites": [["Ag", "2a", 0, 0, 0], ["Ag", "2d", 0, 0.5, 0.5], ["As", "4i", 0.0069, 0, 0.2891], ["As", "4i", 0.2765, 0, 0.6304], ["As", "4i", 0.2919, 0, 0.1018], ["S", "4i", 0.0804, 0, 0.8598], ["S", "4i", 0.146, 0, 0.4372], ["S", "4i", 0.3381, 0, 0.9655], ["S", "4i", 0.3661, 0, 0.7607], ["S", "4i", 0.4132, 0, 0.3464]], "relaxed_in": "r²SCAN", "starting_structure": "a guess, made by putting other elements into another crystal's structure, and relaxing or resizing it with learned potentials"}, "ground_state": {"method": "r²SCAN", "program": "our DFT code", "energy_above_hull_meV_per_atom": 84, "magnetic_order": "none"}, "run_times": {"this_property": ["Our DFT code, r²SCAN single point with Bader charges (18 atoms, 120 k-points): 16 s on 16 vCPUs (AMD EPYC)."]}}